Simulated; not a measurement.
{"material": "P6₃/mmc Ti(10-10) on P4₂/mnm MgF₂(100)", "family": "metals on semiconductors and insulators", "design": {"substrate": "MgF2", "film": "Ti", "fit": 1}, "method": "One abrupt interface between two stoichiometric slabs in vacuum, at 0 K, with the film strained to the substrate. Indices are on the axes of each space group's standard setting. Each crystal was relaxed beforehand in r²SCAN+rVV10 in VASP. The learned potential PET-MAD ranked its faces and endings, and with D3 chose the arrangement, and but for magnetic metals and some other magnets set the film's thinning and inner displacements and each slab's far face, which DFT holds as they are. r²SCAN+rVV10 in our DFT code (PAW, 480 eV, dipole correction) relaxed up to 6 Å on each side of the interface, and the same atoms of each slab alone, for up to three pairs of endings. The values are those of the pair with the highest work of separation less the cost of its two cuts, which is the potential's less what the bare slabs gain in DFT. Band edges are those of the unstrained bulk crystals in HSE06, plus any spin–orbit shift from r²SCAN in VASP, lined up by the atoms' potentials in each slab's middle, and followed to the interface along any field there.", "check_against_measurements": {"summary": "The barriers were compared with published measurements on 249 pairs, whatever face was measured and with a pair's two barriers related by its measured gap, and were 0.45 eV off for electrons and 0.53 for holes (root mean square), with the largest misses on wide gaps. Their differences between two substrates under one metal beat predicting none, though for electrons only narrowly without the gaps of over 5 eV, but those between two metals on one substrate didn't: they were 0.44 eV off against 0.38, though 70% of those measured at 0.2 eV or more had the right sign. The works were compared with those of 62 pairs, mostly from liquid drops on ceramics or glass and then raised by 28% (the median by which the solid metals' calculated surface energies exceed their liquids' measured surface tensions), and were 0.76 J/m² too high on average, most of all on nitrides, SiC and diamond, and their differences were worse than predicting none (1.04 against 0.54 J/m²). The dipole is unchecked. Where two metals' barriers were calculated to differ by 0.65 eV or more, the measured difference was typically a third of that, so a ranking of metals is the calculation's, and may not hold in real contacts. The 25 electron barriers that were calculated at 0.6 eV or less, with 1.5 eV or more for holes, were 0.5 eV too low on average. About a fifth of the library was added after this comparison: most of its magnets, ordered alloys and semimetals, every crystal of over 24 atoms, and those with Pr, Nd or a noble gas. Eleven electron barriers with those metals, seven of them Cr's, were then 0.77 eV off, or 0.43 without Cr on BN, which was 2.2 eV too low. Three more were stopped unfinished.", "properties": {"electron barrier": {"bar": "missed, with an error in a change of substrate of 0.63 eV, against a bar of 0.40 and 1.31 for predicting no change", "least_change_taken_as_resolved": "0.65 eV"}, "hole barrier": {"bar": "missed, with an error in a change of substrate of 0.80 eV, against a bar of 0.40 and 1.71 for predicting no change", "least_change_taken_as_resolved": "0.8 eV"}}, "failed": {"a barrier's change between two metals on one substrate": "an error of 0.44 eV, against a bar of 0.40 and 0.38 for predicting no change", "work of separation": "an error in a change of 1.04 J/m², against a bar of 0.45 and 0.54 for predicting no change"}}, "known_limit": "Against measurements of liquid metals on crystals with a gap, this method's works of separation did worse than predicting no change. They are those of ideal, clean faces, and can be many times the measured ones, above all on diamond, SiC and nitrides.", "warnings": ["Nothing tests how far the two crystals would react in time, or whether this interface could be grown. Other faces, endings or oxygen contents can give very different values."], "substrate": {"formula": "MgF2", "space_group": "P4_2/mnm", "lattice_lengths_A": [4.586, 4.586, 3.027], "face": "(100)", "cells_in_the_ending": 1, "outer_planes_before_relaxing": "F, Mg at 0.9 Å, F at 1.8 Å, F at 2.3 Å", "on_the_relaxed_bare_face": "each element's outermost atom lies at a depth of 0.0 Å for F and 1.0 Å for Mg", "hse06_gap_eV": 9.63, "r2scan_rvv10_gap_without_spin_orbit_coupling_eV": 8.14, "spin_orbit_coupling_included": false, "bare_ionisation_energy_eV": 11.62, "bare_electron_affinity_eV": 1.99}, "film": {"formula": "Ti", "space_group": "P6_3/mmc", "lattice_lengths_A": [2.93, 2.93, 4.638], "face": "(10-10)", "cells_in_the_ending": 1, "outer_planes_before_relaxing": "Ti, Ti at 0.8 Å, Ti at 2.5 Å", "note": "The lattice lengths are the unstrained crystal's, and the bare levels the strained film's.", "bare_work_function_eV": 4.01}, "fit": "1 cell of Ti(10-10) on 1 of MgF₂(100), with [1-210] along [001], in 13.9 Å² and 34 atoms; the film is strained by +3.3% and −1.1% in the plane and −1.4% along its normal", "values": {"electron_barrier_eV": 2.39, "hole_barrier_eV": 7.24, "work_of_separation_J_per_m2": 1.45, "shortest_distance_across_A": 1.99, "interface_dipole_eV": -0.36}, "standard_errors": {}, "definitions": {"electron_barrier_eV": "The substrate's conduction edge less the Fermi level.", "hole_barrier_eV": "The Fermi level less the substrate's valence edge.", "work_of_separation_J_per_m2": "The energy to part the interface into two relaxed slabs, with the film still strained.", "shortest_distance_across_A": "The shortest distance between an atom of the substrate and one of the film.", "interface_dipole_eV": "How far joining raises the film's levels against the substrate's, from where a common vacuum level puts them."}, "search": ["the learned potential PET-MAD, with D3's dispersion, relaxed 32 placings, and has a work of separation of 1.55 J/m² for this one", "MgF₂ ends, before relaxing and in one cell of its face, in F, Mg at 0.9 Å, F at 1.8 Å, F at 2.3 Å", "Ti ends, before relaxing and in one cell of its face, in Ti, Ti at 0.8 Å, Ti at 2.5 Å"], "other_endings": [], "bonding": "shortest distance across 1.99 Å (Ti–F, the film's atom first); contacts within 1.17 times their covalent radii and 0.7 Å of both atoms' shortest: Ti–F 7.2 per nm² at 1.99 Å", "structure": {"cell_A": [[3.027, 0.0, 0.0], [0.0, 4.586, 0.0], [0.0, 0.0, 44.8]], "symbols": "F Mg F F Mg F F Mg F F Mg F F Mg F F Mg F F Mg F F Mg F Ti Ti Ti Ti Ti Ti Ti Ti Ti Ti", "substrate_atoms": 24, "positions_from_the_learned_potential_A": [[3.03, 1.64, 7.22], [1.51, 2.24, 8.2], [3.03, 3.31, 9.05], [1.51, 0.95, 9.66], [3.03, 0.0, 10.54], [1.51, 3.66, 11.42], [0.0, 1.37, 11.95], [1.51, 2.29, 12.85], [0.0, 3.2, 13.75], [1.51, 0.9, 14.23], [0.0, 0.0, 15.14], [1.51, 3.68, 16.04], [0.0, 1.39, 16.53], [1.51, 2.29, 17.43], [0.0, 3.2, 18.34], [1.51, 0.9, 18.82], [0.0, 0.0, 19.73], [1.51, 3.66, 20.62], [0.0, 1.33, 21.21], [1.51, 2.3, 22.02], [0.0, 3.28, 22.88], [1.51, 1.02, 23.6], [3.02, 4.58, 24.35], [1.51, 3.43, 25.0], [3.01, 1.11, 37.58], [1.49, 3.4, 36.85], [1.51, 1.11, 35.21], [3.02, 3.4, 34.49], [0.0, 1.1, 32.75], [1.52, 3.4, 31.99], [1.52, 1.11, 30.24], [3.02, 3.42, 29.48], [0.02, 1.11, 27.84], [1.52, 3.49, 26.99]], "relaxed_positions_A": [[3.03, 1.64, 7.22], [1.51, 2.24, 8.2], [3.03, 3.31, 9.05], [1.51, 0.95, 9.66], [3.03, 0.0, 10.54], [1.51, 3.66, 11.42], [0.0, 1.37, 11.95], [1.51, 2.29, 12.85], [0.0, 3.2, 13.75], [1.51, 0.9, 14.23], [0.0, 0.0, 15.14], [1.51, 3.68, 16.04], [0.0, 1.39, 16.53], [1.51, 2.29, 17.43], [0.0, 3.2, 18.34], [1.51, 0.9, 18.82], [0.0, 0.0, 19.73], [1.51, 3.65, 20.6], [0.0, 1.35, 21.18], [1.51, 2.32, 22.05], [0.0, 3.31, 22.86], [1.51, 0.99, 23.55], [3.03, 4.6, 24.37], [1.51, 3.42, 24.99], [3.01, 0.94, 37.58], [1.5, 3.23, 36.85], [1.51, 0.94, 35.21], [3.02, 3.24, 34.49], [0.01, 0.94, 32.74], [1.52, 3.23, 31.99], [1.52, 0.93, 30.24], [3.03, 3.22, 29.51], [-0.0, 0.93, 27.81], [1.51, 3.27, 26.98]], "largest_force_eV_per_A": 0.04}, "run_times": ["structure search with the learned potential PET-MAD and D3 (34 atoms): 93 s on 16 vCPUs (AMD EPYC).", "r²SCAN+rVV10 potentials and edges of a bulk crystal in our DFT code (6 atoms): 3 s on 16 vCPUs (AMD EPYC).", "HSE06 band edges of a bulk crystal in our DFT code (6 atoms): 5 s on 16 vCPUs (Intel Xeon).", "r²SCAN+rVV10 relaxation of a slab in our DFT code, 3 runs (10 to 34 atoms): 17 to 78 s each on 16 vCPUs (AMD EPYC).", "r²SCAN+rVV10 single point of a slab in our DFT code, 3 runs (10 to 34 atoms): 14 to 39 s each on 16 vCPUs (AMD EPYC, Intel Xeon)."]}